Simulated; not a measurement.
{"title": "He dissolved in OsAl, between its sites and at its vacancies", "series": ["He in intermetallic compounds, at vacancies", "He in intermetallic compounds, between the sites", "Light impurities in OsAl, at Al vacancies", "Light impurities in OsAl, at Os vacancies", "Light impurities in OsAl, between the sites"], "method": "Plane-wave PAW DFT in VASP 6.6.1, in a neutral periodic cell of the ideal crystal, of fixed size, with no spin–orbit coupling. The supercells have no spin, though PBEsol tested the guest's main structures for a moment. The learned potentials PET-MAD-S 1.6 and PET-OMAD-S 1.0 proposed structures and shaped the optimiser's steps, and give none of the values. r²SCAN relaxed them with quicker settings: a coarse 2×2×2 k-mesh, a smearing of 0.2 eV, a cutoff of 400 eV, and softer PAW datasets, some with fewer semicore shells. Those also gave the guest's force constants, by central differences with the host held still. Its final energies are single points at 500 eV, with the recommended or harder datasets, on a 5×5×5 mesh in the coarse mesh's density (Harris's energy), extrapolated from a smearing of 0.1 eV to none. For those each structure was given any symmetry that it had within 0.1 Å, and stretched to those datasets' lattice, which was relaxed at 800 eV. r²SCAN+rVV10, PBEsol and RPBE gave single points at those structures on the coarse mesh, stretched to each one's own lattice (for r²SCAN+rVV10 only to first order, by the pressure), and take r²SCAN's correction for the mesh and its force constants. Each relaxed its own gases and elements.", "search": "Each potential relaxed the guest from starts all over the crystal and within 2.8 Å of each vacancy, and shook the lowest forms. Forms with a neighbour of another element in the vacancy, and the guest at that neighbour's site, were also sought. r²SCAN screened the unlike low ones by single points, and relaxed the likeliest. A lower form can be missed, and the guest meets no other defect or guest. Twenty random cases were searched again, harder and from another seed but with the same potentials. They gave no lower interstitial, and one trap that was 0.04 eV lower. ", "definitions": "A solution energy is that of putting one guest atom in the crystal, in the lowest form found, and is positive where that costs energy. It's static unless it has the zero-point energies, of the guest and the gas alone. At a vacancy the guest may take the empty site or lie beside it, and the removed atom joins its own pure element (face-centred cubic Al; hexagonal close-packed Os), so those energies are lower in a crystal that is poor in that element, and the sites are not for one equilibrium. A binding energy is that gained when an interstitial guest meets a vacancy that is already there. A solubility is the guests per host atom in equilibrium with 1 bar of each named gas, for an ideal gas and guests that don't meet. Above about −2 it only says how far the guest's activity must fall for the solution to be dilute, and any compound that the guest forms with the host would cap it. Values at a temperature count the guest's own harmonic vibrations and its equivalent places, but not the host's vibrations, expansion, melting or changes of phase, which can be worth a decade or two. A relaxation volume is the defect's swelling of the crystal at a fixed shape: the rise in the cell's pressure times its volume, over the bulk modulus for an even scaling of the perfect crystal. A free crystal's can differ much where the crystal is anisotropic or its atoms shift under pressure, and a small one even in sign. The strain energy is roughly what the even swelling would release, and hasn't been taken off.", "known_errors": "We found no sound measurement for this sort of guest and host, so these values are unchecked. In tests, a still finer mesh moved solution and binding energies by up to 0.07 eV (6%) in eight cases, harder datasets at 600 eV by up to 0.04 eV (1%) in six, and a self-consistent density moved five solution energies by up to 0.03 eV (1%). Seventeen metals' vacancies were within 3% of a second program's. The fine mesh's own correction can be 0.6 eV (20 to 60%), so the other methods, which borrow it, aren't wholly independent. The cell's size wasn't tested. Relaxation volumes come from the coarse mesh, and were up to 12% off for five interstitials, and probably about 20% for copper's vacancy, though one doubtful test gave 50%.", "host": {"name": "OsAl", "structure": "CsCl type", "space_group": "Pm-3m (221)", "r²SCAN lattice constants, Å": [2.998, 2.998, 2.998], "r²SCAN bulk modulus, under a uniform stretch with no relaxation, GPa": 260, "supercell": "108 sites, about 13 Å or more from their images", "formation energy, eV per atom": {"r²SCAN": -0.48, "r²SCAN+rVV10": -0.46, "PBEsol": -0.37, "RPBE": -0.39}, "r²SCAN mean Bader charges, e": {"Os": -2.2, "Al": 2.2}}, "forms": {"as an interstitial": {"solution energy, eV": {"from He gas": {"static": {"r²SCAN": 4.98, "r²SCAN+rVV10": 5.0, "PBEsol": 4.85, "RPBE": 4.99}, "with zero-point energies": {"r²SCAN": 5.07, "r²SCAN+rVV10": 5.09, "PBEsol": 4.95, "RPBE": 5.08}}}, "agreement": "r²SCAN, r²SCAN+rVV10, PBEsol and RPBE put the static solution energy from He gas from 4.85 to 5.00 eV, a spread of 3% of r²SCAN's value.", "log₁₀ of the solubility in this form": {"under He": {"100 °C": {"r²SCAN": -73.8, "r²SCAN+rVV10": -74.1, "PBEsol": -72.1, "RPBE": -74.0}, "400 °C": {"r²SCAN": -43.6, "r²SCAN+rVV10": -43.7, "PBEsol": -42.7, "RPBE": -43.7}, "800 °C": {"r²SCAN": -29.6, "r²SCAN+rVV10": -29.7, "PBEsol": -29.0, "RPBE": -29.6}}}, "r²SCAN's lowest form": {"form": "The guest lies 1.5 Å from the nearest site, which is one of Os.", "guest's nearest atoms' distances, Å": {"Os": [1.94, 1.94], "Al": [2.26, 2.26, 2.26, 2.26]}, "guest's Bader charge, e": -0.16, "guest's Bader volume, Å³": 4.0, "quanta of the guest's vibrations, meV": [54, 54, 78], "relaxation volume, Å³": 10.4, "strain energy of the fixed cell, eV": 0.06, "atoms around the guest (x y z from it, Å)": "Os 0.00 0.00 1.94; Os 0.00 0.00 -1.94; Al -1.60 -1.60 0.00; Al 1.60 1.60 0.00; Al -1.60 1.60 0.00; Al 1.60 -1.60 0.00; Os -2.92 0.00 -1.51; Os 0.00 -2.92 -1.51; Os -2.92 0.00 1.51; Os 0.00 -2.92 1.51; Os 0.00 2.92 -1.51; Os 2.92 0.00 -1.51; Os 0.00 2.92 1.51; Os 2.92 0.00 1.51"}}, "at the Al vacancy": {"lone vacancy's formation energy, eV": {"r²SCAN": 3.21, "r²SCAN+rVV10": 3.31, "PBEsol": 3.08, "RPBE": 2.86}, "solution energy, with the making of the vacancy, eV": {"from He gas": {"static": {"r²SCAN": 4.94, "r²SCAN+rVV10": 5.0, "PBEsol": 4.69, "RPBE": 4.64}, "with zero-point energies": {"r²SCAN": 5.03, "r²SCAN+rVV10": 5.09, "PBEsol": 4.78, "RPBE": 4.73}}}, "binding energy, eV": {"static": {"r²SCAN": 3.24, "r²SCAN+rVV10": 3.3, "PBEsol": 3.24, "RPBE": 3.21}, "with zero-point energies": {"r²SCAN": 3.25, "r²SCAN+rVV10": 3.3, "PBEsol": 3.25, "RPBE": 3.21}}, "agreement": "r²SCAN, r²SCAN+rVV10, PBEsol and RPBE put the static binding energy from 3.21 to 3.30 eV, a spread of 3% of r²SCAN's value.", "log₁₀ of the vacancies per host atom that would trap half of the guests": {"100 °C": {"r²SCAN": -43.7, "r²SCAN+rVV10": -44.5, "PBEsol": -43.7, "RPBE": -43.2}, "400 °C": {"r²SCAN": -24.2, "r²SCAN+rVV10": -24.6, "PBEsol": -24.2, "RPBE": -23.9}, "800 °C": {"r²SCAN": -15.1, "r²SCAN+rVV10": -15.4, "PBEsol": -15.1, "RPBE": -15.0}}, "the lone vacancy, in r²SCAN": "Its lowest form found isn't the plain one. Site with no atom of its own within 0.7 Å: Os (2.6 Å from the emptied site). An atom of Os (0.3 Å from the emptied site) stands on a site of Al.", "in r²SCAN": {"form": "The guest is on a site of Os, 0.18 Å from its centre. An atom of Os (2.5 Å from the guest) stands on a site of Al.", "guest's nearest atoms' distances, Å": {"Al": [2.46, 2.58, 2.58, 2.58, 2.68, 2.68, 2.68], "Os": [2.55, 2.95, 2.95, 2.95, 3.1, 3.1, 3.1]}, "guest's Bader charge, e": -0.12, "guest's Bader volume, Å³": 5.3, "quanta of the guest's vibrations, meV": [54, 54, 64], "relaxation volume, Å³": 2.1, "strain energy of the fixed cell, eV": 0.0, "atoms around the guest (x y z from it, Å)": "Al 1.42 1.42 -1.42; Os -1.47 -1.47 1.47; Al -1.62 1.42 -1.42; Al 1.42 1.42 1.62; Al 1.42 -1.62 -1.42; Al -1.61 -1.61 -1.41; Al 1.41 -1.61 1.61; Al -1.61 1.41 1.61; Os -0.10 -0.10 -2.94; Os 2.94 -0.10 0.10; Os -0.10 2.94 0.10; Os -0.13 -3.10 0.13; Os -3.10 -0.13 0.13; Os -0.13 -0.13 3.10"}}, "at the Os vacancy": {"lone vacancy's formation energy, eV": {"r²SCAN": 1.54, "r²SCAN+rVV10": 1.63, "PBEsol": 1.43, "RPBE": 1.3}, "solution energy, with the making of the vacancy, eV": {"from He gas": {"static": {"r²SCAN": 3.11, "r²SCAN+rVV10": 3.17, "PBEsol": 2.88, "RPBE": 2.91}, "with zero-point energies": {"r²SCAN": 3.19, "r²SCAN+rVV10": 3.25, "PBEsol": 2.97, "RPBE": 2.99}}}, "binding energy, eV": {"static": {"r²SCAN": 3.41, "r²SCAN+rVV10": 3.46, "PBEsol": 3.4, "RPBE": 3.38}, "with zero-point energies": {"r²SCAN": 3.41, "r²SCAN+rVV10": 3.47, "PBEsol": 3.41, "RPBE": 3.39}}, "agreement": "r²SCAN, r²SCAN+rVV10, PBEsol and RPBE put the static binding energy from 3.38 to 3.46 eV, a spread of 2% of r²SCAN's value.", "log₁₀ of the vacancies per host atom that would trap half of the guests": {"100 °C": {"r²SCAN": -46.0, "r²SCAN+rVV10": -46.7, "PBEsol": -45.9, "RPBE": -45.6}, "400 °C": {"r²SCAN": -25.4, "r²SCAN+rVV10": -25.8, "PBEsol": -25.4, "RPBE": -25.2}, "800 °C": {"r²SCAN": -15.9, "r²SCAN+rVV10": -16.2, "PBEsol": -15.9, "RPBE": -15.8}}, "in r²SCAN": {"form": "The guest is on a site of Os, 0.0 Å from its centre.", "guest's nearest atoms' distances, Å": {"Al": [2.62, 2.62, 2.62, 2.62, 2.62, 2.62, 2.62, 2.62], "Os": [3.04, 3.04, 3.04, 3.04, 3.04, 3.04]}, "guest's Bader charge, e": -0.12, "guest's Bader volume, Å³": 5.6, "quanta of the guest's vibrations, meV": [57, 57, 57], "relaxation volume, Å³": 1.0, "strain energy of the fixed cell, eV": 0.0, "atoms around the guest (x y z from it, Å)": "Al -1.51 1.51 1.51; Al 1.51 -1.51 1.51; Al -1.51 -1.51 -1.51; Al -1.51 -1.51 1.51; Al 1.51 1.51 -1.51; Al 1.51 1.51 1.51; Al -1.51 1.51 -1.51; Al 1.51 -1.51 -1.51; Os 0.00 0.00 3.04; Os -3.04 0.00 0.00; Os 0.00 -3.04 0.00; Os 0.00 3.04 0.00; Os 0.00 0.00 -3.04; Os 3.04 0.00 0.00"}}}, "run_times": ["a perfect crystal, relaxed in r²SCAN in VASP, 4 runs (1 to 2 atoms): 27 to 137 s each on 32 vCPUs (AMD EPYC).", "a perfect crystal, relaxed in PBEsol in VASP, 3 runs (1 to 2 atoms): 27 to 79 s each on 32 vCPUs (AMD EPYC).", "a perfect crystal, relaxed in RPBE in VASP, 3 runs (1 to 2 atoms): 27 to 114 s each on 32 vCPUs (AMD EPYC, Intel Xeon).", "a perfect crystal, relaxed in r²SCAN+rVV10 in VASP, 3 runs (1 to 2 atoms): 52 to 134 s each on 32 vCPUs (AMD EPYC, Intel Xeon).", "a reference gas, relaxed in r²SCAN in VASP, with its vibrations (1 atoms): 48 s on 16 vCPUs (AMD EPYC).", "a reference gas, relaxed in PBEsol in VASP, with its vibrations (1 atoms): 33 s on 16 vCPUs (AMD EPYC).", "a reference gas, relaxed in RPBE in VASP, with its vibrations (1 atoms): 43 s on 16 vCPUs (AMD EPYC).", "a reference gas, relaxed in r²SCAN+rVV10 in VASP, with its vibrations (1 atoms): 65 s on 16 vCPUs (AMD EPYC).", "single points in r²SCAN and r²SCAN+rVV10 in VASP, with Bader charges by critic2, and r²SCAN's levels on the fine mesh, 7 runs (107 to 109 atoms): 1,858 to 5,302 s each on 32 vCPUs (AMD EPYC, Intel Xeon).", "a PBEsol single point in VASP, on the coarse mesh, 7 runs (107 to 109 atoms): 424 to 777 s each on 16 vCPUs (AMD EPYC, Intel Xeon).", "a RPBE single point in VASP, on the coarse mesh, 7 runs (107 to 109 atoms): 427 to 961 s each on 16 vCPUs (AMD EPYC, Intel Xeon).", "a search for forms and paths with the learned potential PET-MAD-S 1.6, which only proposes structures (109 atoms): 333 s on 8 vCPUs (Intel Xeon).", "a search for forms and paths with the learned potential PET-OMAD-S 1.0, which only proposes structures (109 atoms): 569 s on 8 vCPUs (Intel Xeon).", "the choice of the next runs, with any further paths from the learned potential PET-MAD-S 1.6, 3 runs: 2 to 3 s each on 4 vCPUs (AMD EPYC, Intel Xeon).", "a r²SCAN single point in VASP, to screen a proposed structure, 10 runs (107 to 109 atoms): 484 to 1,091 s each on 16 vCPUs (AMD EPYC, Intel Xeon).", "a r²SCAN relaxation in VASP, with the guest's force constants, 5 runs (108 to 109 atoms): 1,335 to 4,127 s each on 32 vCPUs (AMD EPYC).", "a r²SCAN search for a saddle in VASP, with the guest's force constants and a descent to its ends (109 atoms): 2,451 s on 32 vCPUs (AMD EPYC).", "PBEsol single points in VASP, with and without spin, 4 runs (108 to 109 atoms): 1,159 to 1,843 s each on 16 vCPUs (AMD EPYC, Intel Xeon).", "a search for single sites' forms with the learned potential PET-MAD-S 1.6, which only proposes structures, 2 runs (107 atoms): 229 to 394 s each on 4 vCPUs (AMD EPYC).", "a search for single sites' forms with the learned potential PET-OMat-S 1.0, which only proposes structures, 2 runs (107 atoms): 161 to 229 s each on 4 vCPUs (AMD EPYC).", "a r²SCAN relaxation in VASP, 2 runs (107 atoms): 870 to 976 s each on 32 vCPUs (AMD EPYC).", "a search for the guest's forms at a vacancy with the learned potential PET-MAD-S 1.6, which only proposes structures, 4 runs (108 atoms): 93 to 228 s each on 8 vCPUs (AMD EPYC, Intel Xeon).", "a search for the guest's forms at a vacancy with the learned potential PET-OMAD-S 1.0, which only proposes structures, 2 runs (108 atoms): 106 to 151 s each on 8 vCPUs (AMD EPYC, Intel Xeon)."]}